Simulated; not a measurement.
{"formula": "Ti4SiBi2", "space_group": "I4/mcm", "property": "Bader charges", "method": {"name": "r²SCAN, with Bader's analysis of the density", "program": "our DFT code", "known_error": "In our tests on over 100 crystals, our DFT code's and VASP's mean charges of an element differed by 0.01 e in the median, and by about 0.3 e at most, in perchlorates, where our DFT code's match a calculation with all the electrons."}, "notes": ["A Bader charge is not an oxidation state: in a salt it's usually smaller, and in an alloy it also counts how the atoms share the space.", "Our own script averages the atoms' charges, and gives any maximum of the density on a bond between two like atoms of a non-metal or metalloid to those atoms.", "Electrons between the atoms, as in an electride, count as an atom's unless the density has a maximum there.", "The values leave out spin–orbit coupling."], "caution": "The crystal's structure or ground state is in some doubt; see the notes after the results.", "structure": {"cell": {"a": 10.535, "c": 4.922}, "sites": [["Ti", "16k", 0.083, 0.1986, 0], ["Si", "4a", 0, 0, 0.25], ["Bi", "8h", 0.1405, 0.6405, 0]], "relaxed_in": "r²SCAN", "starting_structure": "a guess, made by putting other elements into another crystal's structure, and relaxing or resizing it with learned potentials"}, "values": {"mean_charges_e": {"Ti": 1.04, "Si": -1.76, "Bi": -1.2}, "mean_basin_volumes_Å3": {"Ti": 12.5, "Si": 19.3, "Bi": 33.5}}, "ground_state": {"method": "r²SCAN", "program": "our DFT code", "energy_above_hull_meV_per_atom": 0, "magnetic_order": "antiferromagnetic", "kind_of_order_is_decided_in_this_method": false}, "notes_on_the_results": {"notes": ["The remaining notes are on the crystal's structure and ground state.", "The magnetic order is undecided, since the lowest states are too close to rank with confidence. DFT often gives a metal weak moments that the real one lacks, so this one's may not be real."]}, "run_times": {"this_property": ["Our DFT code, r²SCAN single point with Bader charges (28 atoms, 160 k-points, spin-polarised): 67 s on 16 vCPUs (AMD EPYC)."]}}